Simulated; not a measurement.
{"material": "perovskite SrTiO₃ with 1 Sr vacancy and 1 O vacancy in 4 formula units, in the lowest arrangement found, stress-free", "wanted": "its energy against competing phases", "series": ["perovskite SrTiO₃ with n times 1 Sr vacancy and 1 O vacancy, in the lowest arrangement found, stress-free: the share changes"], "method": "Plane-wave PAW DFT in VASP 6.6.1 (a patched build, r10), at 0 K and without spin, in a neutral periodic cell, Sr₃Ti₄O₁₁. It has a cutoff of 600 eV, mostly the GW potentials, a correction for Pulay stress, and 16 k-points, moved a quarter of a step off Γ. The learned potential PET-MAD relaxed all 3 distinct arrangements of the added and missing atoms. It then searched for distortions from 40 shaken starts, and PBEsol relaxed its lowest minimum. Each functional relaxed the atoms and the lattice itself, and went on downhill wherever a vibration at Γ was unstable, alone or with a strain, whose stiffness was taken from the learned potential. So only distortions with this cell's period were tried. Each other phase has its own search and relaxations, in a cell and on a k-mesh of its own. HSE06's energies are for the r²SCAN+rVV10 structures, as PBEsol's on a fine k-mesh plus the hybrid's change from it on a coarse one.", "definitions": "A formula unit is that of the undoped host, SrTiO₃, with its share of any added or missing atoms. Energies have no zero-point or thermal part, and no surfaces. A cell's framework is the bonds of the cations on Ti's sites, up to 1.3 times each one's mean length. The cell counts as its phase while it keeps most of the ideal framework's bonds, gains few others, and keeps roughly its shape, so it may be tilted, distorted, or rebuilt around a dopant. Coordinations are Hoppe's effective ones. Other compounds of these elements, which weren't tried, may lie lower.", "known_errors": ["These energies have no check against measurements for such oxides.", "In four cases, finer k-meshes moved these energies by up to 1.5 meV per formula unit (6% of that difference), and HSE06's by up to 4 meV (1% of that one).", "A doped cell is one arrangement, and not an average over them. So the arrangement, and the cell's shape, can decide the sign of a change, and of a trend with the share.", "The learned potential slightly favours polar forms. Of the first 135 cells that were searched again from another seed, two ended lower, by 1 and 4 meV per formula unit. "], "a_formula_unit_could_split_into": {"perovskite SrTiO₃": 0.75, "rutile TiO₂": 0.25}, "its energy over the compounds into which it could split, in meV per formula unit": {"r²SCAN+rVV10": 583.7, "PBEsol": 456.5, "LDA": 535.0, "HSE06": 454.5, "methods_agree_on_the_sign": "yes"}, "each_phase_in_r²SCAN+rVV10": {"perovskite": {"space_group": "P1", "a_b_c_A": [3.795, 3.949, 3.952], "volume_per_formula_unit_A3": 59.22, "mean_bond_A_and_coordination": {"Sr": [2.623, 9.1], "Ti": [1.892, 4.7]}, "framework's_bonds": {"ideal": 22, "lost": 0, "new": 0}, "largest_shift_from_an_ideal_site_A": 0.58, "HSE06_gap_eV": 3.69}, "perovskite SrTiO₃": {"space_group": "Cc", "a_b_c_A": [3.899, 3.899, 3.894], "volume_per_formula_unit_A3": 59.2, "mean_bond_A_and_coordination": {"Sr": [2.743, 11.7], "Ti": [1.949, 5.9]}, "framework's_bonds": {"ideal": 24, "lost": 0, "new": 0}, "largest_shift_from_an_ideal_site_A": 0.13, "HSE06_gap_eV": 3.49}, "rutile TiO₂": {"space_group": "P4_2/mnm", "a_b_c_A": [4.584, 4.584, 2.951], "volume_per_formula_unit_A3": 31.0, "mean_bond_A_and_coordination": {"Ti": [1.954, 6.0]}, "framework's_bonds": {"ideal": 48, "lost": 0, "new": 0}, "largest_shift_from_an_ideal_site_A": 0.0, "HSE06_gap_eV": 3.4}}, "run_times": ["a search with the learned potential PET-MAD, 3 runs (18 to 24 atoms): 63 to 174 s each on 16 vCPUs (AMD EPYC).", "PBEsol relaxation in VASP, 8 runs (18 to 24 atoms): 125 to 577 s each on 16 vCPUs (AMD EPYC, Intel Xeon).", "PBEsol forces on displaced atoms in VASP, 15 runs (18 to 24 atoms): 512 to 1,370 s each on 16 vCPUs (AMD EPYC, Intel Xeon).", "r²SCAN+rVV10 relaxation in VASP, 4 runs (18 to 24 atoms): 293 to 1,492 s each on 16 vCPUs (AMD EPYC, Intel Xeon).", "PBEsol permittivity and Born charges by perturbation theory in VASP, 4 runs (18 to 24 atoms): 598 to 1,308 s each on 16 vCPUs (AMD EPYC).", "r²SCAN+rVV10 forces on displaced atoms in VASP, 9 runs (18 to 24 atoms): 593 to 1,240 s each on 16 vCPUs (AMD EPYC, Intel Xeon).", "r²SCAN+rVV10 relaxation under constant forces in VASP, 3 runs (18 atoms): 708 to 1,218 s each on 16 vCPUs (AMD EPYC, Intel Xeon).", "r²SCAN+rVV10 levels on a fine mesh in VASP (18 atoms): 268 s on 16 vCPUs (AMD EPYC).", "PBEsol relaxation under constant forces in VASP, 2 runs (18 atoms): 179 to 470 s each on 16 vCPUs (AMD EPYC, Intel Xeon).", "PBEsol levels on a fine mesh in VASP, 4 runs (18 to 24 atoms): 120 to 295 s each on 16 vCPUs (AMD EPYC, Intel Xeon).", "LDA relaxation in VASP, 3 runs (18 to 24 atoms): 367 to 877 s each on 16 vCPUs (AMD EPYC).", "LDA forces on displaced atoms in VASP, 5 runs (18 to 24 atoms): 135 to 594 s each on 16 vCPUs (AMD EPYC, Intel Xeon).", "LDA permittivity and Born charges by perturbation theory in VASP (18 atoms): 666 s on 16 vCPUs (AMD EPYC).", "LDA relaxation under constant forces in VASP (18 atoms): 242 s on 16 vCPUs (Intel Xeon).", "LDA levels on a fine mesh in VASP (18 atoms): 133 s on 16 vCPUs (Intel Xeon).", "HSE06 single point in VASP, 3 runs (18 to 24 atoms): 357 to 667 s each on 32 vCPUs (AMD EPYC).", "dielectric-dependent hybrid single point in VASP (18 atoms): 277 s on 32 vCPUs (Intel Xeon)."]}